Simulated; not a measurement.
{"formula": "Na2PdTeO6", "space_group": "P-31c", "property": "Bader charges", "method": {"name": "r²SCAN, with Bader's analysis of the density", "program": "our DFT code", "known_error": "In our tests on over 100 crystals, our DFT code's and VASP's mean charges of an element differed by 0.01 e in the median, and by about 0.3 e at most, in perchlorates, where our DFT code's match a calculation with all the electrons."}, "notes": ["A Bader charge is not an oxidation state: in a salt it's usually smaller, and in an alloy it also counts how the atoms share the space.", "Our own script averages the atoms' charges, and gives any maximum of the density on a bond between two like atoms of a non-metal or metalloid to those atoms.", "The values leave out spin–orbit coupling.", "The remaining notes are on the crystal's structure and ground state.", "In our tests on compounds of Rh, Ir, Pd, Pt or Au with oxygen or a halogen, the gap in r²SCAN was typically 30 to 50% narrower than HSE06's, which may itself be too wide."], "structure": {"cell": {"a": 5.219, "c": 10.478}, "sites": [["Na", "4f", "1/3", "2/3", 0.5346], ["Pd", "2c", "1/3", "2/3", 0.25], ["Te", "2a", 0, 0, 0.25], ["O", "12i", 0.0367, 0.3256, 0.1456]], "relaxed_in": "r²SCAN", "starting_structure": "a guess, made by putting other elements into another crystal's structure, and relaxing or resizing it with learned potentials"}, "values": {"mean_charges_e": {"Na": 0.89, "Pd": 1.48, "Te": 3.36, "O": -1.1}, "mean_basin_volumes_Å3": {"Na": 8.2, "Pd": 10.8, "Te": 8.9, "O": 14.6}}, "ground_state": {"method": "r²SCAN", "program": "our DFT code", "energy_above_hull_meV_per_atom": 0, "magnetic_order": "none"}, "run_times": {"this_property": ["Our DFT code, r²SCAN single point with Bader charges (20 atoms, 196 k-points): 49 s on 4 vCPUs (Intel Xeon)."]}}